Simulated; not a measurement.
{"formula": "LiLa3SiS7", "space_group": "P6_3", "property": "orbital make-up of the electronic states", "method": {"name": "r²SCAN, with Löwdin's projections of the states", "program": "our DFT code", "known_error": "In our tests on 61 crystals, our DFT code and VASP agreed within 0.05 eV on a centre and 1 point on a share nine times in ten, but another choice of orbitals often changes a share by 10 to 60% of itself, and typically moves a centre by 0.1 eV, or by 0.3 for an early metal's d and 0.7 for a metal's p."}, "notes": ["Our DFT code projects the states on free atoms' orbitals, made orthogonal by Löwdin's method, and our own script averages over energy, so counts and shares are approximate.", "A shell's centre is the mean energy of the middle 80% of its filled states, over all its element's atoms, and its marks are the means around their 10% and 90% points. Its count includes its share of the bonds, so a formally empty shell has one too.", "Energies are from the valence-band top, and states are counted down to −12 eV, or −17 for La 5d, Si 3p and S 3p. A shell may have gaps between its marks, so its centre is a mean and needn't be a level. Weight in a distant band can pull a mark far out, and the centre too.", "The shares of the highest filled and the lowest empty state are means over any states that are degenerate with them. Those within 0.3 eV can differ, since a flatter band nearby can outweigh that state.", "The rest of the states lies in shells that aren't named, such as most elements' outer s, or in no orbital, as between the atoms. Most metals' empty p shells aren't projected on, so their neighbours' counts and shares take in part of that weight.", "The d shell of La is wide enough to take in part of the neighbours' states, so its weight in the filled states can be too high.", "The f shell of La is empty in the free atom, so its count is mixed in from other states, and its weight in the filled states depends much on the projection.", "r²SCAN puts the empty f levels of La too low, so their share of the lowest empty states can be too high.", "The remaining notes are on the crystal's structure and ground state.", "The gap in r²SCAN is typically 20 to 30% too narrow, by our tests."], "values": {"filled_shells": {"La 5d": {"electrons_per_atom": 1.7, "centre_eV": null, "lower_mark_eV": null, "upper_mark_eV": -1.0}, "La 4f": {"electrons_per_atom": 0.2, "centre_eV": -1.35, "lower_mark_eV": -3.8, "upper_mark_eV": -0.4}, "Si 3p": {"electrons_per_atom": 2.2, "centre_eV": null, "lower_mark_eV": null, "upper_mark_eV": -3.1}, "S 3p": {"electrons_per_atom": 4.8, "centre_eV": -1.99, "lower_mark_eV": -4.4, "upper_mark_eV": -0.6}}, "shares_within_0.3_eV_of_the_valence_band_top_percent": {"S 3p": 91, "La 4f": 3, "La 5d": 3, "the rest": 3}, "shares_within_0.3_eV_of_the_conduction_band_bottom_percent": {"La 5d": 69, "La 4f": 15, "S 3p": 4, "Si 3p": 2, "the rest": 9}, "shares_of_the_highest_filled_state_percent": {"S 3p": 94, "La 4f": 3, "the rest": 2}, "shares_of_the_lowest_empty_state_percent": {"La 5d": 74, "La 4f": 11, "Si 3p": 3, "S 3p": 3, "the rest": 10}}, "structure": {"cell": {"a": 10.386, "c": 5.786}, "sites": [["Li", "2a", 0, 0, 0], ["La", "6c", 0.1227, 0.3573, 0.2424], ["Si", "2b", "1/3", "2/3", 0.6564], ["S", "2b", "1/3", "2/3", 0.0187], ["S", "6c", 0.0818, 0.2414, 0.7568], ["S", "6c", 0.1167, 0.5917, 0.5176]], "relaxed_in": "r²SCAN", "starting_structure": "a guess, made by putting other elements into another crystal's structure, and relaxing or resizing it with learned potentials"}, "ground_state": {"method": "r²SCAN", "program": "our DFT code", "energy_above_hull_meV_per_atom": 0, "magnetic_order": "none"}, "notes_on_the_results": {"notes": ["Part of La 5d lies far down, among the s bands, which pull its lower mark down to −11.6 eV, and can pull its centre too, which comes out at −3.29 eV, so neither is given as a value.", "Part of Si 3p lies far down, among the s bands, which pull its lower mark down to −12.3 eV, and can pull its centre too, which comes out at −6.85 eV, so neither is given as a value."]}, "run_times": {"this_property": ["Our DFT code, r²SCAN single point with density of states (24 atoms, 45 k-points, 490-point k-mesh for the density of states): 2.4 min on 16 vCPUs (Intel Xeon)."]}}